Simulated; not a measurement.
{"material": "P6/mmm AlB₂(0001) on F-43m InSb(110)", "family": "metals on semiconductors and insulators", "design": {"substrate": "InSb", "film": "AlB2", "fit": 1}, "method": "One abrupt interface between two stoichiometric slabs in vacuum, at 0 K, with the film strained to the substrate. Indices are on the axes of each space group's standard setting. Each crystal was relaxed beforehand in r²SCAN+rVV10 in VASP. The learned potential PET-MAD ranked its faces and endings, and with D3 chose the arrangement, and but for magnetic metals and some other magnets set the film's thinning and inner displacements and each slab's far face, which DFT holds as they are. r²SCAN+rVV10 in our DFT code (PAW, 480 eV, dipole correction) relaxed up to 6 Å on each side of the interface, and the same atoms of each slab alone, for up to three pairs of endings. The values are those of the pair with the highest work of separation less the cost of its two cuts, which is the potential's less what the bare slabs gain in DFT. Band edges are those of the unstrained bulk crystals in HSE06, plus any spin–orbit shift from r²SCAN in VASP, lined up by the atoms' potentials in each slab's middle, and followed to the interface along any field there.", "check_against_measurements": {"summary": "The barriers were compared with published measurements on 249 pairs, whatever face was measured and with a pair's two barriers related by its measured gap, and were 0.45 eV off for electrons and 0.53 for holes (root mean square), with the largest misses on wide gaps. Their differences between two substrates under one metal beat predicting none, though for electrons only narrowly without the gaps of over 5 eV, but those between two metals on one substrate didn't: they were 0.44 eV off against 0.38, though 70% of those measured at 0.2 eV or more had the right sign. The works were compared with those of 62 pairs, mostly from liquid drops on ceramics or glass and then raised by 28% (the median by which the solid metals' calculated surface energies exceed their liquids' measured surface tensions), and were 0.76 J/m² too high on average, most of all on nitrides, SiC and diamond, and their differences were worse than predicting none (1.04 against 0.54 J/m²). The dipole is unchecked. Where two metals' barriers were calculated to differ by 0.65 eV or more, the measured difference was typically a third of that, so a ranking of metals is the calculation's, and may not hold in real contacts. The 25 electron barriers that were calculated at 0.6 eV or less, with 1.5 eV or more for holes, were 0.5 eV too low on average. About a fifth of the library was added after this comparison: most of its magnets, ordered alloys and semimetals, every crystal of over 24 atoms, and those with Pr, Nd or a noble gas. Eleven electron barriers with those metals, seven of them Cr's, were then 0.77 eV off, or 0.43 without Cr on BN, which was 2.2 eV too low. Three more were stopped unfinished.", "properties": {"electron barrier": {"bar": "missed, with an error in a change of substrate of 0.63 eV, against a bar of 0.40 and 1.31 for predicting no change", "least_change_taken_as_resolved": "0.65 eV"}, "hole barrier": {"bar": "missed, with an error in a change of substrate of 0.80 eV, against a bar of 0.40 and 1.71 for predicting no change", "least_change_taken_as_resolved": "0.8 eV"}}, "failed": {"a barrier's change between two metals on one substrate": "an error of 0.44 eV, against a bar of 0.40 and 0.38 for predicting no change", "work of separation": "an error in a change of 1.04 J/m², against a bar of 0.45 and 0.54 for predicting no change"}}, "known_limit": "Against measurements of liquid metals on crystals with a gap, this method's works of separation did worse than predicting no change. They are those of ideal, clean faces, and can be many times the measured ones, above all on diamond, SiC and nitrides. Our DFT code often warns that a k-mesh, which is shifted off Γ, lacks the crystal's symmetry. For 107 bulk crystals with that warning, the HSE06 gaps were within 0.1 eV of VASP's. Its effect on the slabs is untested.", "warnings": ["Nothing tests how far the two crystals would react in time, or whether this interface could be grown. Other faces, endings or oxygen contents can give very different values."], "caution": "Some of these results are doubtful; see the notes after them.", "substrate": {"formula": "InSb", "space_group": "F-43m", "lattice_lengths_A": [6.528, 6.528, 6.528], "face": "(110)", "cells_in_the_ending": 1, "outer_planes_before_relaxing": "InSb, InSb at 2.3 Å", "on_the_relaxed_bare_face": "each element's outermost atom lies at a depth of 0.0 Å for Sb and 0.8 Å for In", "hse06_gap_eV": 0.09, "r2scan_rvv10_gap_without_spin_orbit_coupling_eV": 0.09, "spin_orbit_coupling_included": true, "bare_ionisation_energy_eV": 4.59, "bare_electron_affinity_eV": 4.5}, "film": {"formula": "AlB2", "space_group": "P6/mmm", "lattice_lengths_A": [2.988, 2.988, 3.265], "face": "(0001)", "cells_in_the_ending": 1, "outer_planes_before_relaxing": "B₂, Al at 1.6 Å", "on_the_relaxed_bare_face": "each element's outermost atom lies at a depth of 0.0 Å for B and 1.4 Å for Al", "note": "The lattice lengths are the unstrained crystal's, and the bare levels the strained film's.", "bare_work_function_eV": 6.06}, "fit": "15 cells of AlB₂(0001) on 4 of InSb(110), with [11-20] along [1-10], in 120.5 Å² and 260 atoms; the film is strained by +3.0% and +0.9% in the plane and +0.1% along its normal", "values": {"electron_barrier_eV": -0.25, "hole_barrier_eV": 0.34, "work_of_separation_J_per_m2": 0.92, "shortest_distance_across_A": 2.31, "interface_dipole_eV": 1.81}, "standard_errors": {"electron_barrier_eV": 0.25, "hole_barrier_eV": 0.25, "interface_dipole_eV": 0.25}, "definitions": {"electron_barrier_eV": "The substrate's conduction edge less the Fermi level.", "hole_barrier_eV": "The Fermi level less the substrate's valence edge.", "work_of_separation_J_per_m2": "The energy to part the interface into two relaxed slabs, with the film still strained.", "shortest_distance_across_A": "The shortest distance between an atom of the substrate and one of the film.", "interface_dipole_eV": "How far joining raises the film's levels against the substrate's, from where a common vacuum level puts them.", "standard_errors": "Rough allowances for tied endings, a field in a slab, charge in r²SCAN's bands or a semimetal's gap on the k-mesh. They aren't statistical, and leave out the method's own error."}, "search": ["the learned potential PET-MAD, with D3's dispersion, relaxed 32 placings of 2 pairs of endings, and has a work of separation of 0.93 J/m² for this one", "InSb ends, before relaxing and in one cell of its face, in InSb, InSb at 2.3 Å", "AlB₂ ends, before relaxing and in one cell of its face, in B₂, Al at 1.6 Å"], "other_endings": ["in the same DFT with AlB₂ ending in Al, B₂ at 1.6 Å, which ranks 0.17 J/m² behind: electron barrier −0.24 eV, hole barrier 0.33 eV, dipole +0.40 eV and work of separation 0.79 J/m², with a bare work function of 4.66 eV for AlB₂ and Al–Sb nearest across (its joined cell's furthest atom, of Al, moved 2.10 Å; less sure, for charge in r²SCAN's own bands, a negative barrier, a rearranged joined cell and the start of a reaction or of mixing)"], "bonding": "shortest distance across 2.31 Å (B–In, the film's atom first); contacts within 1.17 times their covalent radii and 0.7 Å of both atoms' shortest: B–In 3.3 per nm² at 2.31–2.42 Å, B–Sb 5.0 per nm² at 2.39–2.46 Å", "structure": {"cell_A": [[-9.231, 0.0, 0.0], [-4.616, -13.055, 0.0], [0.0, 0.0, 48.0]], "symbols": "In Sb In Sb In Sb In Sb In Sb In Sb In Sb In Sb In Sb In Sb In Sb In Sb In Sb In Sb In Sb In Sb In Sb In Sb In Sb In Sb In Sb In Sb In Sb In Sb In Sb In Sb In Sb In Sb In Sb In Sb In Sb In Sb In Sb In Sb In Sb In Sb In Sb In Sb In Sb In Sb Al B B Al B B Al B B Al B B Al B B Al B B Al B B Al B B Al B B Al B B Al B B Al B B Al B B Al B B Al B B Al B B Al B B Al B B Al B B Al B B Al B B Al B B Al B B Al B B Al B B Al B B Al B B Al B B Al B B Al B B Al B B Al B B Al B B Al B B Al B B Al B B Al B B Al B B Al B B Al B B Al B B Al B B Al B B Al B B Al B B Al B B Al B B Al B B Al B B Al B B Al B B Al B B Al B B Al B B Al B B Al B B Al B B Al B B Al B B Al B B", "substrate_atoms": 80, "positions_from_the_learned_potential_A": [[-6.93, -2.79, 7.52], [-9.23, -1.43, 6.71], [-9.22, -6.58, 9.21], [-6.92, -4.94, 9.3], [-6.92, -3.26, 11.58], [-9.23, -1.63, 11.58], [-9.23, -6.53, 13.88], [-6.92, -4.9, 13.88], [-6.92, -3.26, 16.19], [-9.23, -1.63, 16.19], [-9.23, -6.53, 18.5], [-6.92, -4.9, 18.5], [-6.92, -3.26, 20.81], [-9.23, -1.63, 20.81], [-9.23, -6.53, 23.12], [-6.92, -4.9, 23.12], [-6.8, -3.23, 25.44], [-9.24, -1.83, 25.31], [-9.23, -6.87, 27.66], [-6.97, -5.09, 27.63], [-2.31, -2.79, 7.52], [-4.62, -1.43, 6.71], [-4.61, -6.58, 9.21], [-2.3, -4.94, 9.3], [-2.31, -3.26, 11.58], [-4.62, -1.63, 11.58], [-4.62, -6.53, 13.88], [-2.31, -4.9, 13.88], [-2.31, -3.26, 16.19], [-4.62, -1.63, 16.19], [-4.62, -6.53, 18.5], [-2.31, -4.9, 18.5], [-2.31, -3.26, 20.81], [-4.62, -1.63, 20.81], [-4.62, -6.53, 23.12], [-2.31, -4.9, 23.12], [-2.45, -3.23, 25.44], [-4.62, -1.45, 25.61], [-4.61, -6.81, 27.75], [-2.25, -5.08, 27.63], [-6.93, -9.32, 7.52], [-9.23, -7.96, 6.71], [-4.61, -0.06, 9.21], [-6.92, -11.47, 9.3], [-6.92, -9.79, 11.58], [-9.23, -8.16, 11.58], [-4.62, 0.0, 13.88], [-6.92, -11.42, 13.88], [-6.92, -9.79, 16.19], [-9.23, -8.16, 16.19], [-4.62, 0.0, 18.5], [-6.92, -11.42, 18.5], [-6.92, -9.79, 20.81], [-9.23, -8.16, 20.81], [-4.62, 0.0, 23.12], [-6.92, -11.42, 23.12], [-6.88, -9.74, 25.32], [-9.24, -8.3, 25.3], [-9.21, -12.45, 27.68], [-6.59, -11.34, 27.62], [-11.54, -9.32, 7.52], [-4.62, -7.96, 6.71], [-9.22, -0.06, 9.21], [-11.53, -11.47, 9.3], [-11.54, -9.79, 11.58], [-4.62, -8.16, 11.58], [0.0, 0.0, 13.88], [-11.54, -11.42, 13.88], [-11.54, -9.79, 16.19], [-4.62, -8.16, 16.19], [0.0, 0.0, 18.5], [-11.54, -11.42, 18.5], [-11.54, -9.79, 20.81], [-4.62, -8.16, 20.81], [0.0, 0.0, 23.12], [-11.54, -11.42, 23.12], [-11.61, -9.75, 25.33], [-4.63, -8.16, 25.32], [-9.22, -0.37, 27.65], [-11.85, -11.35, 27.62], [-9.22, -3.62, 41.29], [-9.22, -5.36, 39.55], [-7.68, -4.49, 39.55], [-9.23, -3.62, 37.95], [-9.23, -5.37, 36.33], [-7.69, -4.5, 36.33], [-9.23, -3.62, 34.69], [-9.22, -5.36, 33.05], [-7.68, -4.5, 33.07], [-9.22, -3.59, 31.39], [-9.22, -5.35, 29.95], [-7.69, -4.47, 29.82], [-10.76, -6.23, 41.29], [-10.76, -7.97, 39.55], [-9.22, -7.11, 39.55], [-10.77, -6.23, 37.95], [-10.77, -7.98, 36.33], [-9.23, -7.11, 36.33], [-10.77, -6.24, 34.69], [-10.75, -7.97, 33.1], [-9.22, -7.11, 33.1], [-10.77, -6.23, 31.39], [-10.77, -7.98, 29.89], [-9.22, -7.1, 29.95], [-12.3, -8.84, 41.29], [-12.3, -10.58, 39.55], [-10.76, -9.72, 39.55], [-12.31, -8.84, 37.95], [-12.31, -10.59, 36.33], [-10.77, -9.72, 36.33], [-12.31, -8.85, 34.69], [-12.3, -10.59, 33.07], [-10.76, -9.72, 33.08], [-12.3, -8.85, 31.39], [-12.28, -10.58, 29.79], [-10.73, -9.69, 29.88], [-4.61, -11.45, 41.29], [-9.22, -0.14, 39.55], [-12.3, -12.33, 39.55], [-4.62, -11.45, 37.95], [-9.23, -0.14, 36.33], [-12.31, -12.33, 36.33], [-4.61, -11.46, 34.69], [-9.22, -0.15, 33.09], [-12.3, -12.33, 33.06], [-4.61, -11.44, 31.35], [-9.22, -0.15, 29.97], [-12.28, -12.35, 29.94], [-1.53, -1.01, 41.29], [-1.53, -2.75, 39.55], [-9.22, -1.88, 39.55], [-1.54, -1.01, 37.95], [-1.54, -2.75, 36.33], [-9.23, -1.89, 36.33], [-1.54, -1.01, 34.69], [-1.53, -2.76, 33.07], [-9.22, -1.88, 33.1], [-1.53, -1.04, 31.42], [-1.54, -2.72, 29.87], [-9.22, -1.89, 29.85], [-6.15, -3.62, 41.29], [-6.14, -5.36, 39.55], [-4.61, -4.49, 39.55], [-6.15, -3.62, 37.95], [-6.15, -5.37, 36.33], [-4.61, -4.5, 36.33], [-6.15, -3.62, 34.69], [-6.14, -5.37, 33.06], [-4.6, -4.5, 33.08], [-6.15, -3.6, 31.39], [-6.12, -5.35, 29.9], [-4.61, -4.47, 29.93], [-7.68, -6.23, 41.29], [-7.68, -7.97, 39.55], [-6.15, -7.11, 39.55], [-7.69, -6.23, 37.95], [-7.69, -7.98, 36.33], [-6.15, -7.11, 36.33], [-7.69, -6.24, 34.69], [-7.68, -7.97, 33.1], [-6.14, -7.11, 33.07], [-7.68, -6.23, 31.39], [-7.68, -7.98, 29.89], [-6.16, -7.12, 29.92], [-9.22, -8.84, 41.29], [-9.22, -10.58, 39.55], [-7.68, -9.72, 39.55], [-9.23, -8.84, 37.95], [-9.23, -10.59, 36.33], [-7.69, -9.72, 36.33], [-9.23, -8.85, 34.69], [-9.22, -10.59, 33.11], [-7.68, -9.72, 33.08], [-9.22, -8.82, 31.43], [-9.22, -10.56, 29.94], [-7.72, -9.69, 29.88], [-10.76, -11.45, 41.29], [-6.14, -0.14, 39.55], [-9.22, -12.33, 39.55], [-10.77, -11.45, 37.95], [-6.15, -0.14, 36.33], [-9.23, -12.33, 36.33], [-10.77, -11.46, 34.69], [-6.14, -0.15, 33.09], [-9.22, -12.33, 33.1], [-10.76, -11.44, 31.4], [-6.14, -0.16, 29.94], [-9.22, -12.33, 30.01], [-7.68, -1.01, 41.29], [-7.68, -2.75, 39.55], [-6.15, -1.88, 39.55], [-7.69, -1.01, 37.95], [-7.69, -2.75, 36.33], [-6.15, -1.89, 36.33], [-7.69, -1.01, 34.69], [-7.68, -2.76, 33.07], [-6.14, -1.89, 33.11], [-7.69, -1.04, 31.42], [-7.67, -2.72, 29.87], [-6.14, -1.88, 29.88], [-3.07, -3.62, 41.29], [-3.07, -5.36, 39.55], [-10.76, -4.49, 39.55], [-3.08, -3.62, 37.95], [-3.07, -5.37, 36.33], [-10.77, -4.5, 36.33], [-3.08, -3.62, 34.69], [-3.06, -5.36, 33.06], [-10.76, -4.5, 33.07], [-3.07, -3.6, 31.39], [-3.08, -5.35, 29.9], [-10.76, -4.46, 29.82], [-4.61, -6.23, 41.29], [-4.6, -7.97, 39.55], [-3.07, -7.11, 39.55], [-4.62, -6.23, 37.95], [-4.61, -7.98, 36.33], [-3.08, -7.11, 36.33], [-4.61, -6.24, 34.69], [-4.6, -7.98, 33.1], [-3.06, -7.11, 33.07], [-4.61, -6.26, 31.41], [-4.6, -7.99, 29.86], [-3.06, -7.12, 29.92], [-6.15, -8.84, 41.29], [-6.14, -10.58, 39.55], [-4.61, -9.72, 39.55], [-6.15, -8.84, 37.95], [-6.15, -10.59, 36.33], [-4.61, -9.72, 36.33], [-6.15, -8.85, 34.69], [-6.14, -10.59, 33.07], [-4.6, -9.72, 33.04], [-6.14, -8.85, 31.39], [-6.16, -10.58, 29.79], [-4.61, -9.71, 29.85], [-7.68, -11.45, 41.29], [-3.07, -0.14, 39.55], [-6.15, -12.33, 39.55], [-7.69, -11.45, 37.95], [-3.07, -0.14, 36.33], [-6.15, -12.33, 36.33], [-7.69, -11.46, 34.69], [-3.07, -0.15, 33.09], [-6.14, -12.33, 33.06], [-7.69, -11.44, 31.41], [-3.08, -0.16, 29.94], [-6.17, -12.35, 29.94], [-4.61, -1.01, 41.29], [-4.6, -2.75, 39.55], [-3.07, -1.88, 39.55], [-4.62, -1.01, 37.95], [-4.61, -2.75, 36.33], [-3.08, -1.89, 36.33], [-4.61, -1.01, 34.69], [-4.6, -2.76, 33.11], [-3.07, -1.89, 33.11], [-4.61, -1.04, 31.43], [-4.61, -2.75, 29.88], [-3.07, -1.88, 29.88]], "relaxed_positions_A": [[-6.93, -2.79, 7.52], [-9.23, -1.43, 6.71], [-9.22, -6.58, 9.21], [-6.92, -4.94, 9.3], [-6.92, -3.26, 11.58], [-9.23, -1.63, 11.58], [-9.23, -6.53, 13.88], [-6.92, -4.9, 13.88], [-6.92, -3.26, 16.19], [-9.23, -1.63, 16.19], [-9.23, -6.53, 18.5], [-6.92, -4.9, 18.5], [-6.92, -3.26, 20.81], [-9.23, -1.63, 20.81], [-9.23, -6.53, 23.12], [-6.92, -4.9, 23.12], [-6.8, -3.22, 25.45], [-9.23, -1.81, 25.32], [-9.21, -6.82, 27.67], [-6.92, -5.1, 27.62], [-2.31, -2.79, 7.52], [-4.62, -1.43, 6.71], [-4.61, -6.58, 9.21], [-2.3, -4.94, 9.3], [-2.31, -3.26, 11.58], [-4.62, -1.63, 11.58], [-4.62, -6.53, 13.88], [-2.31, -4.9, 13.88], [-2.31, -3.26, 16.19], [-4.62, -1.63, 16.19], [-4.62, -6.53, 18.5], [-2.31, -4.9, 18.5], [-2.31, -3.26, 20.81], [-4.62, -1.63, 20.81], [-4.62, -6.53, 23.12], [-2.31, -4.9, 23.12], [-2.44, -3.22, 25.44], [-4.62, -1.44, 25.58], [-4.59, -6.82, 27.77], [-2.26, -5.07, 27.64], [-6.93, -9.32, 7.52], [-9.23, -7.96, 6.71], [-4.61, -0.06, 9.21], [-6.92, -11.47, 9.3], [-6.92, -9.79, 11.58], [-9.23, -8.16, 11.58], [-4.62, 0.0, 13.88], [-6.92, -11.42, 13.88], [-6.92, -9.79, 16.19], [-9.23, -8.16, 16.19], [-4.62, 0.0, 18.5], [-6.92, -11.42, 18.5], [-6.92, -9.79, 20.81], [-9.23, -8.16, 20.81], [-4.62, 0.0, 23.12], [-6.92, -11.42, 23.12], [-6.85, -9.73, 25.33], [-9.22, -8.28, 25.32], [-9.23, -12.53, 27.72], [-6.64, -11.35, 27.59], [-11.54, -9.32, 7.52], [-4.62, -7.96, 6.71], [-9.22, -0.06, 9.21], [-11.53, -11.47, 9.3], [-11.54, -9.79, 11.58], [-4.62, -8.16, 11.58], [0.0, 0.0, 13.88], [-11.54, -11.42, 13.88], [-11.54, -9.79, 16.19], [-4.62, -8.16, 16.19], [0.0, 0.0, 18.5], [-11.54, -11.42, 18.5], [-11.54, -9.79, 20.81], [-4.62, -8.16, 20.81], [0.0, 0.0, 23.12], [-11.54, -11.42, 23.12], [-11.59, -9.74, 25.33], [-4.6, -8.15, 25.3], [-9.24, -0.35, 27.67], [-11.84, -11.37, 27.6], [-9.22, -3.62, 41.31], [-9.21, -5.36, 39.56], [-7.68, -4.49, 39.56], [-9.23, -3.62, 37.96], [-9.22, -5.36, 36.34], [-7.69, -4.5, 36.34], [-9.22, -3.62, 34.71], [-9.22, -5.36, 33.05], [-7.68, -4.5, 33.09], [-9.23, -3.61, 31.34], [-9.22, -5.39, 29.98], [-7.69, -4.51, 29.86], [-10.76, -6.23, 41.31], [-10.75, -7.97, 39.56], [-9.22, -7.1, 39.56], [-10.77, -6.23, 37.96], [-10.76, -7.98, 36.34], [-9.23, -7.11, 36.34], [-10.76, -6.23, 34.71], [-10.76, -7.97, 33.1], [-9.22, -7.1, 33.11], [-10.76, -6.26, 31.37], [-10.77, -8.01, 29.91], [-9.22, -7.13, 29.97], [-12.29, -8.84, 41.31], [-12.29, -10.58, 39.56], [-10.76, -9.71, 39.56], [-12.3, -8.84, 37.96], [-12.3, -10.59, 36.34], [-10.76, -9.72, 36.34], [-12.3, -8.85, 34.71], [-12.3, -10.59, 33.08], [-10.76, -9.72, 33.09], [-12.3, -8.88, 31.33], [-12.29, -10.62, 29.82], [-10.73, -9.73, 29.9], [-4.6, -11.45, 41.31], [-9.21, -0.14, 39.56], [-12.29, -12.33, 39.56], [-4.61, -11.45, 37.96], [-9.22, -0.14, 36.34], [-12.3, -12.33, 36.34], [-4.61, -11.46, 34.71], [-9.22, -0.14, 33.11], [-12.3, -12.33, 33.09], [-4.6, -11.46, 31.34], [-9.22, -0.18, 30.0], [-12.28, -12.39, 29.98], [-1.52, -1.0, 41.31], [-1.52, -2.75, 39.56], [-9.22, -1.88, 39.56], [-1.53, -1.01, 37.96], [-1.53, -2.75, 36.34], [-9.23, -1.88, 36.34], [-1.53, -1.01, 34.71], [-1.53, -2.76, 33.1], [-9.22, -1.89, 33.11], [-1.53, -1.08, 31.39], [-1.54, -2.76, 29.89], [-9.22, -1.92, 29.88], [-6.14, -3.62, 41.31], [-6.14, -5.36, 39.56], [-4.6, -4.49, 39.56], [-6.15, -3.62, 37.96], [-6.15, -5.36, 36.34], [-4.61, -4.5, 36.34], [-6.15, -3.62, 34.71], [-6.15, -5.37, 33.09], [-4.61, -4.5, 33.1], [-6.14, -3.62, 31.36], [-6.13, -5.39, 29.93], [-4.61, -4.51, 29.98], [-7.68, -6.23, 41.31], [-7.68, -7.97, 39.56], [-6.14, -7.1, 39.56], [-7.69, -6.23, 37.96], [-7.68, -7.98, 36.34], [-6.15, -7.11, 36.34], [-7.69, -6.23, 34.71], [-7.69, -7.97, 33.1], [-6.15, -7.11, 33.08], [-7.69, -6.26, 31.37], [-7.68, -8.01, 29.92], [-6.16, -7.15, 29.94], [-9.22, -8.84, 41.31], [-9.21, -10.58, 39.56], [-7.68, -9.71, 39.56], [-9.23, -8.84, 37.96], [-9.22, -10.59, 36.34], [-7.69, -9.72, 36.34], [-9.22, -8.85, 34.71], [-9.22, -10.59, 33.12], [-7.68, -9.72, 33.09], [-9.23, -8.87, 31.38], [-9.23, -10.6, 29.97], [-7.72, -9.73, 29.91], [-10.76, -11.45, 41.31], [-6.14, -0.14, 39.56], [-9.22, -12.33, 39.56], [-10.77, -11.45, 37.96], [-6.15, -0.14, 36.34], [-9.23, -12.33, 36.34], [-10.76, -11.46, 34.71], [-6.14, -0.14, 33.12], [-9.22, -12.33, 33.13], [-10.75, -11.46, 31.39], [-6.15, -0.19, 29.99], [-9.22, -12.36, 30.05], [-7.68, -1.0, 41.31], [-7.68, -2.75, 39.56], [-6.14, -1.88, 39.56], [-7.69, -1.01, 37.96], [-7.68, -2.75, 36.34], [-6.15, -1.88, 36.34], [-7.69, -1.01, 34.71], [-7.69, -2.76, 33.1], [-6.15, -1.89, 33.13], [-7.68, -1.08, 31.39], [-7.68, -2.76, 29.89], [-6.15, -1.91, 29.93], [-3.06, -3.62, 41.31], [-3.06, -5.36, 39.56], [-10.76, -4.49, 39.56], [-3.07, -3.62, 37.96], [-3.07, -5.36, 36.34], [-10.76, -4.5, 36.34], [-3.07, -3.62, 34.71], [-3.07, -5.37, 33.09], [-10.76, -4.5, 33.09], [-3.07, -3.62, 31.36], [-3.09, -5.39, 29.93], [-10.76, -4.51, 29.86], [-4.6, -6.23, 41.31], [-4.6, -7.97, 39.56], [-3.06, -7.1, 39.56], [-4.61, -6.23, 37.96], [-4.61, -7.98, 36.34], [-3.07, -7.11, 36.34], [-4.61, -6.23, 34.71], [-4.61, -7.98, 33.09], [-3.07, -7.11, 33.08], [-4.6, -6.28, 31.4], [-4.61, -8.02, 29.87], [-3.05, -7.15, 29.94], [-6.14, -8.84, 41.31], [-6.14, -10.58, 39.56], [-4.6, -9.71, 39.56], [-6.15, -8.84, 37.96], [-6.15, -10.59, 36.34], [-4.61, -9.72, 36.34], [-6.15, -8.85, 34.71], [-6.15, -10.59, 33.08], [-4.61, -9.72, 33.03], [-6.14, -8.89, 31.33], [-6.16, -10.62, 29.83], [-4.61, -9.75, 29.87], [-7.68, -11.45, 41.31], [-3.06, -0.14, 39.56], [-6.14, -12.33, 39.56], [-7.69, -11.45, 37.96], [-3.07, -0.14, 36.34], [-6.15, -12.33, 36.34], [-7.69, -11.46, 34.71], [-3.07, -0.14, 33.12], [-6.14, -12.33, 33.09], [-7.7, -11.46, 31.39], [-3.07, -0.19, 29.99], [-6.16, -12.39, 29.99], [-4.6, -1.0, 41.31], [-4.6, -2.75, 39.56], [-3.06, -1.88, 39.56], [-4.61, -1.01, 37.96], [-4.61, -2.75, 36.34], [-3.07, -1.88, 36.34], [-4.61, -1.01, 34.71], [-4.61, -2.76, 33.12], [-3.07, -1.89, 33.13], [-4.61, -1.08, 31.39], [-4.61, -2.79, 29.93], [-3.07, -1.91, 29.92]], "largest_force_eV_per_A": 0.033}, "notes_on_the_results": {"warnings": ["r²SCAN inverts InSb's bands, at least with spin–orbit coupling, so its shifts are those of its p and s levels at Γ, which were told apart once beforehand. Its edges are less sure for that.", "The Fermi level has reached r²SCAN's own conduction band, whose carriers hold it back, so the barriers are less sure. The edges are read just behind the relaxed atoms.", "A negative barrier's size isn't reliable, since the edges were corrected after the charge had settled, and the k-mesh misses the band's extremum. It means that there is little or no barrier, and that the other is about the gap."]}, "run_times": ["structure search with the learned potential PET-MAD and D3 (260 atoms): 400 s on 16 vCPUs (Intel Xeon).", "r²SCAN+rVV10 potentials and edges of a bulk crystal in our DFT code (2 atoms): 5 s on 16 vCPUs (AMD EPYC).", "HSE06 band edges of a bulk crystal in our DFT code (2 atoms): 6 s on 16 vCPUs (AMD EPYC).", "r²SCAN+rVV10 relaxation of a slab in our DFT code, 6 runs (80 to 260 atoms): 114 to 3,960 s each on 16 vCPUs (Intel Xeon).", "r²SCAN+rVV10 single point of a slab in our DFT code, 2 runs (260 atoms): 293 to 480 s each on 60 vCPUs (AMD EPYC, Intel Xeon).", "r²SCAN+rVV10 single point of a slab in our DFT code, 3 runs (80 to 180 atoms): 163 to 250 s each on 16 vCPUs (Intel Xeon)."]}